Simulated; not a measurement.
{"material": "I4/mmm Sr₃Ti₂O₇(001) on I-42d CuBSe₂(101)", "family": "junctions of semiconductors and insulators", "design": {"substrate": "CuBSe2", "film": "Sr3Ti2O7", "fit": 1}, "method": "One abrupt interface between two stoichiometric slabs in vacuum, at 0 K, with the film strained to the substrate. Indices are on the axes of each space group's standard setting. Each crystal was relaxed beforehand in r²SCAN+rVV10 in VASP. The learned potential PET-MAD ranked its faces and endings, and with D3 chose the arrangement, and but for magnetic metals and some other magnets set the film's thinning and inner displacements and each slab's far face, which DFT holds as they are. r²SCAN+rVV10 in our DFT code (PAW, 480 eV, dipole correction) relaxed up to 6 Å on each side of the interface, and the same atoms of each slab alone, for up to three pairs of endings. The values are those of the pair with the highest work of separation less the cost of its two cuts, which is the potential's less what the bare slabs gain in DFT. Band edges are those of the unstrained bulk crystals in HSE06, plus any spin–orbit shift from r²SCAN in VASP, lined up by the atoms' potentials in each slab's middle, and followed to the interface along any field there.", "check_against_measurements": {"summary": "The valence offsets were compared with published measurements on 103 pairs, whatever face was measured, and the conduction offsets on 40, many of them derived from measured gaps. They were 0.91 and 0.93 eV off (root mean square). Half of the valence offsets were within 0.38 eV, but 19 missed by over 1 eV, and the worst by 3.9 eV. Sorted afterwards, those with a face that is said to be made neutral by a partly filled plane, or with a warning of a field, did no better than predicting no change, and those with a gap of over 6 eV were about 1.2 eV off. The work and the dipole are unchecked. About a fifth of the library was added after this comparison: most of its magnets, ordered alloys and semimetals, every crystal of over 24 atoms, and those with Pr, Nd or a noble gas.", "properties": {"valence offset": {"bar": "missed, with a mean error in a change of 0.92 eV, against a bar of 0.35 and 1.76 for predicting no change", "least_change_taken_as_resolved": "0.95 eV"}, "conduction offset": {"bar": "missed, with a mean error in a change of 0.70 eV, against a bar of 0.35 and 1.42 for predicting no change", "least_change_taken_as_resolved": "0.95 eV"}}}, "known_limit": "Our DFT code often warns that a k-mesh, which is shifted off Γ, lacks the crystal's symmetry. For 107 bulk crystals with that warning, the HSE06 gaps were within 0.1 eV of VASP's. Its effect on the slabs is untested.", "warnings": ["Nothing tests how far the two crystals would react in time, or whether this interface could be grown. Other faces, endings or oxygen contents can give very different values."], "substrate": {"formula": "CuBSe2", "space_group": "I-42d", "lattice_lengths_A": [5.273, 5.273, 9.643], "face": "(101)", "cells_in_the_ending": 1, "outer_planes_before_relaxing": "Cu, Se at 0.6 Å, Cu at 1.2 Å, Se at 1.9 Å", "on_the_relaxed_bare_face": "each element's outermost atom lies at a depth of 0.0 Å for Se, 0.3 Å for Cu and 1.9 Å for B", "hse06_gap_eV": 2.34, "r2scan_rvv10_gap_without_spin_orbit_coupling_eV": 1.66, "spin_orbit_coupling_included": true, "bare_ionisation_energy_eV": 5.24, "bare_electron_affinity_eV": 2.9}, "film": {"formula": "Sr3Ti2O7", "space_group": "I4/mmm", "lattice_lengths_A": [3.896, 3.896, 20.329], "face": "(001)", "cells_in_the_ending": 1, "outer_planes_before_relaxing": "SrO, TiO₂ at 2.0 Å", "on_the_relaxed_bare_face": "each element's outermost atom lies at a depth of 0.0 Å for O, 0.1 Å for Sr and 1.9 Å for Ti", "note": "The lattice lengths are the unstrained crystal's, and the bare levels the strained film's.", "hse06_gap_eV": 3.45, "r2scan_rvv10_gap_without_spin_orbit_coupling_eV": 2.35, "spin_orbit_coupling_included": true, "bare_ionisation_energy_eV": 4.46, "bare_electron_affinity_eV": 1.01}, "fit": "4 cells of Sr₃Ti₂O₇(001) on 2 of CuBSe₂(101), with [1-10] along [010], in 58.0 Å² and 160 atoms; the film is strained by −0.3% and −4.3% in the plane and +1.8% along its normal", "values": {"valence_offset_eV": -0.71, "conduction_offset_eV": 0.4, "work_of_separation_J_per_m2": 0.63, "shortest_distance_across_A": 1.89, "interface_dipole_eV": -1.49, "alignment": "straddling (type I), with the lower conduction edge in CuBSe₂ and the higher valence edge in CuBSe₂"}, "standard_errors": {}, "definitions": {"valence_offset_eV": "The film's valence edge less the substrate's.", "conduction_offset_eV": "The film's conduction edge less the substrate's.", "work_of_separation_J_per_m2": "The energy to part the interface into two relaxed slabs, with the film still strained.", "shortest_distance_across_A": "The shortest distance between an atom of the substrate and one of the film.", "interface_dipole_eV": "How far joining raises the film's levels against the substrate's, from where a common vacuum level puts them."}, "search": ["the learned potential PET-MAD, with D3's dispersion, relaxed 32 placings of 2 pairs of endings, and has a work of separation of 0.75 J/m² for this one", "CuBSe₂ ends, before relaxing and in one cell of its face, in Cu, Se at 0.6 Å, Cu at 1.2 Å, Se at 1.9 Å", "Sr₃Ti₂O₇ ends, before relaxing and in one cell of its face, in SrO, TiO₂ at 2.0 Å"], "other_endings": ["in the same DFT with CuBSe₂ ending in Se, B at 0.4 Å, Se at 0.9 Å, B at 1.5 Å, which ranks 0.31 J/m² behind: valence offset +0.83 eV, conduction offset +1.94 eV, dipole −0.45 eV and work of separation 0.32 J/m², with a bare ionisation energy of 5.74 eV for CuBSe₂ and O–Se nearest across (its joined cell's furthest atom, of B, moved 0.81 Å)"], "bonding": "shortest distance across 1.89 Å (O–Cu, the film's atom first); contacts within 1.17 times their covalent radii and 0.7 Å of both atoms' shortest: O–Cu 1.7 per nm² at 1.89 Å, Sr–Se 3.5 per nm² at 3.17–3.21 Å, Sr–Cu 3.5 per nm² at 3.23–3.77 Å", "structure": {"cell_A": [[5.273, 0.0, 0.0], [0.0, 10.991, 0.0], [0.0, 0.0, 51.2]], "symbols": "Se B Se B Se Cu Se Cu Se B Se B Se Cu Se Cu Se B Se B Se Cu Se Cu Se B Se B Se Cu Se Cu Se B Se B Se Cu Se Cu Se B Se B Se Cu Se Cu Se B Se B Se Cu Se Cu Se B Se B Se Cu Se Cu O Sr Ti O O Sr O O O Ti Sr O O Sr Ti O O Sr O O O Ti Sr O O Sr Ti O O Sr O O O Ti Sr O O Sr Ti O O Sr O O O Ti Sr O O Sr Ti O O Sr O O O Ti Sr O O Sr Ti O O Sr O O O Ti Sr O O Sr Ti O O Sr O O O Ti Sr O O Sr Ti O O Sr O O O Ti Sr O", "substrate_atoms": 64, "positions_from_the_learned_potential_A": [[3.92, 0.52, 6.55], [2.93, 1.99, 7.44], [3.73, 3.81, 7.25], [5.27, 10.91, 7.97], [1.24, 1.63, 8.37], [5.22, 3.47, 9.1], [1.57, 5.07, 9.72], [2.64, 1.29, 10.26], [3.95, 3.1, 11.07], [2.63, 4.66, 11.45], [1.08, 0.86, 12.02], [5.27, 2.55, 12.59], [1.32, 4.12, 12.96], [2.64, 0.44, 13.75], [4.2, 2.13, 14.33], [2.64, 3.82, 14.91], [1.32, 0.13, 15.7], [5.27, 1.7, 16.06], [1.08, 3.39, 16.64], [5.27, 5.08, 17.22], [3.96, 1.16, 17.59], [2.64, 2.97, 18.38], [4.21, 4.64, 18.99], [5.25, 0.86, 19.55], [1.32, 2.67, 20.31], [0.01, 4.2, 20.73], [3.67, 0.45, 21.26], [2.57, 2.15, 21.86], [3.98, 3.65, 22.3], [0.15, 0.35, 22.77], [1.8, 1.69, 23.67], [5.07, 2.89, 24.29], [1.28, 6.02, 6.55], [0.29, 7.49, 7.44], [1.09, 9.31, 7.25], [2.63, 5.41, 7.97], [3.87, 7.13, 8.37], [2.58, 8.97, 9.1], [4.2, 10.56, 9.72], [0.0, 6.79, 10.26], [1.32, 8.59, 11.07], [5.27, 10.15, 11.45], [3.71, 6.36, 12.02], [2.64, 8.05, 12.59], [3.96, 9.62, 12.96], [5.27, 5.93, 13.75], [1.56, 7.62, 14.33], [5.27, 9.31, 14.91], [3.96, 5.62, 15.7], [2.64, 7.2, 16.06], [3.71, 8.89, 16.64], [2.64, 10.58, 17.22], [1.32, 6.65, 17.59], [5.27, 8.46, 18.38], [1.55, 10.17, 18.94], [2.63, 6.3, 19.52], [3.9, 8.14, 20.28], [2.62, 9.74, 20.66], [1.09, 5.91, 21.26], [5.22, 7.59, 21.79], [1.18, 9.27, 22.13], [2.9, 5.7, 22.7], [4.56, 7.12, 23.67], [2.65, 8.16, 23.34], [4.95, 0.2, 44.65], [2.32, 0.21, 44.48], [4.96, 0.21, 42.7], [3.63, 1.58, 42.67], [3.64, 9.82, 42.67], [2.32, 0.21, 40.66], [4.95, 0.2, 40.68], [1.0, 9.82, 38.71], [1.0, 1.58, 38.71], [4.95, 0.21, 38.68], [2.32, 0.21, 36.85], [4.95, 0.2, 36.69], [2.32, 0.21, 34.35], [4.95, 0.21, 34.19], [2.32, 0.21, 32.36], [3.63, 9.82, 32.33], [3.64, 1.58, 32.34], [4.97, 0.17, 30.37], [2.32, 0.26, 30.38], [0.79, 1.4, 28.28], [1.22, 9.61, 28.45], [2.31, 0.19, 28.29], [4.92, 0.2, 26.41], [2.31, 0.05, 26.43], [4.95, 5.7, 44.65], [2.32, 5.71, 44.48], [4.96, 5.7, 42.7], [3.63, 7.07, 42.67], [3.64, 4.33, 42.67], [2.32, 5.71, 40.66], [4.95, 5.7, 40.68], [1.0, 4.33, 38.71], [1.0, 7.08, 38.71], [4.95, 5.7, 38.68], [2.32, 5.71, 36.85], [4.95, 5.7, 36.69], [2.32, 5.7, 34.35], [4.95, 5.7, 34.19], [2.32, 5.7, 32.36], [3.63, 4.33, 32.33], [3.64, 7.08, 32.34], [4.94, 5.75, 30.36], [2.31, 5.68, 30.36], [0.8, 6.88, 28.37], [1.15, 4.14, 28.33], [2.31, 5.73, 28.31], [4.96, 5.67, 26.47], [2.31, 5.71, 26.41], [2.32, 2.95, 44.65], [4.96, 2.96, 44.48], [2.32, 2.96, 42.7], [1.0, 4.32, 42.67], [1.0, 1.58, 42.67], [4.96, 2.96, 40.66], [2.32, 2.95, 40.68], [3.63, 1.58, 38.71], [3.63, 4.33, 38.71], [2.32, 2.96, 38.68], [4.95, 2.96, 36.85], [2.32, 2.95, 36.69], [4.95, 2.95, 34.35], [2.32, 2.96, 34.19], [4.95, 2.96, 32.36], [1.0, 1.58, 32.33], [1.0, 4.33, 32.34], [2.32, 2.96, 30.35], [4.95, 2.93, 30.31], [3.8, 4.49, 28.35], [3.45, 1.78, 28.28], [4.95, 2.95, 28.4], [2.34, 3.04, 26.46], [4.92, 3.01, 26.19], [2.32, 8.45, 44.65], [4.96, 8.46, 44.48], [2.32, 8.45, 42.7], [1.0, 9.82, 42.67], [1.0, 7.07, 42.67], [4.96, 8.45, 40.66], [2.32, 8.45, 40.68], [3.63, 7.07, 38.71], [3.63, 9.82, 38.71], [2.32, 8.45, 38.68], [4.95, 8.45, 36.85], [2.32, 8.45, 36.69], [4.95, 8.45, 34.35], [2.32, 8.45, 34.19], [4.95, 8.45, 32.36], [1.0, 7.08, 32.33], [1.0, 9.82, 32.34], [2.33, 8.46, 30.38], [4.95, 8.43, 30.39], [3.85, 10.04, 28.42], [3.45, 7.27, 28.37], [4.96, 8.48, 28.32], [2.3, 8.45, 26.46], [4.98, 8.54, 26.46]], "relaxed_positions_A": [[3.92, 0.52, 6.55], [2.93, 1.99, 7.44], [3.73, 3.81, 7.25], [5.27, 10.91, 7.97], [1.24, 1.63, 8.37], [5.22, 3.47, 9.1], [1.57, 5.07, 9.72], [2.64, 1.29, 10.26], [3.95, 3.1, 11.07], [2.63, 4.66, 11.45], [1.08, 0.86, 12.02], [5.27, 2.55, 12.59], [1.32, 4.12, 12.96], [2.64, 0.44, 13.75], [4.2, 2.13, 14.33], [2.64, 3.82, 14.91], [1.32, 0.13, 15.7], [5.27, 1.7, 16.06], [1.08, 3.39, 16.64], [5.27, 5.08, 17.22], [3.96, 1.16, 17.59], [2.64, 2.97, 18.38], [4.21, 4.64, 18.98], [5.25, 0.84, 19.56], [1.32, 2.65, 20.3], [0.01, 4.18, 20.73], [3.66, 0.42, 21.26], [2.56, 2.13, 21.86], [3.98, 3.62, 22.29], [0.16, 0.34, 22.75], [1.8, 1.67, 23.67], [5.08, 2.87, 24.3], [1.28, 6.02, 6.55], [0.29, 7.49, 7.44], [1.09, 9.31, 7.25], [2.63, 5.41, 7.97], [3.87, 7.13, 8.37], [2.58, 8.97, 9.1], [4.2, 10.56, 9.72], [0.0, 6.79, 10.26], [1.32, 8.59, 11.07], [5.27, 10.15, 11.45], [3.71, 6.36, 12.02], [2.64, 8.05, 12.59], [3.96, 9.62, 12.96], [5.27, 5.93, 13.75], [1.56, 7.62, 14.33], [5.27, 9.31, 14.91], [3.96, 5.62, 15.7], [2.64, 7.2, 16.06], [3.71, 8.89, 16.64], [2.64, 10.58, 17.22], [1.32, 6.65, 17.59], [5.27, 8.46, 18.38], [1.55, 10.16, 18.94], [2.61, 6.28, 19.53], [3.9, 8.12, 20.27], [2.62, 9.72, 20.65], [1.08, 5.89, 21.27], [5.2, 7.57, 21.79], [1.17, 9.23, 22.12], [2.89, 5.67, 22.72], [4.55, 7.1, 23.68], [2.67, 8.16, 23.35], [4.96, 0.21, 44.71], [2.33, 0.22, 44.54], [4.96, 0.21, 42.76], [3.64, 1.58, 42.73], [3.65, 9.83, 42.73], [2.33, 0.22, 40.72], [4.96, 0.21, 40.74], [1.01, 9.83, 38.77], [1.01, 1.59, 38.77], [4.96, 0.21, 38.74], [2.33, 0.21, 36.91], [4.96, 0.21, 36.75], [2.33, 0.21, 34.41], [4.96, 0.21, 34.25], [2.33, 0.21, 32.42], [3.64, 9.83, 32.4], [3.64, 1.59, 32.4], [4.98, 0.17, 30.43], [2.33, 0.27, 30.42], [0.8, 1.41, 28.34], [1.22, 9.62, 28.5], [2.33, 0.2, 28.35], [4.94, 0.2, 26.48], [2.31, 0.08, 26.48], [4.96, 5.7, 44.71], [2.33, 5.71, 44.54], [4.96, 5.71, 42.76], [3.64, 7.08, 42.73], [3.65, 4.33, 42.73], [2.33, 5.71, 40.72], [4.96, 5.7, 40.74], [1.01, 4.33, 38.77], [1.01, 7.08, 38.77], [4.96, 5.71, 38.74], [2.33, 5.71, 36.91], [4.96, 5.7, 36.75], [2.33, 5.71, 34.41], [4.96, 5.71, 34.25], [2.33, 5.71, 32.42], [3.64, 4.33, 32.4], [3.64, 7.08, 32.4], [4.95, 5.76, 30.42], [2.32, 5.68, 30.41], [0.81, 6.89, 28.43], [1.16, 4.14, 28.36], [2.33, 5.73, 28.36], [4.98, 5.68, 26.53], [2.34, 5.73, 26.45], [2.33, 2.95, 44.71], [4.97, 2.96, 44.54], [2.33, 2.96, 42.76], [1.01, 4.33, 42.73], [1.01, 1.58, 42.73], [4.97, 2.96, 40.72], [2.33, 2.96, 40.74], [3.64, 1.58, 38.77], [3.64, 4.33, 38.77], [2.33, 2.96, 38.74], [4.96, 2.96, 36.91], [2.33, 2.96, 36.75], [4.96, 2.96, 34.41], [2.33, 2.96, 34.25], [4.96, 2.96, 32.42], [1.01, 1.58, 32.4], [1.01, 4.33, 32.4], [2.33, 2.96, 30.42], [4.96, 2.94, 30.37], [3.82, 4.5, 28.39], [3.46, 1.79, 28.34], [4.96, 2.95, 28.48], [2.34, 3.01, 26.5], [4.92, 3.01, 26.18], [2.33, 8.45, 44.71], [4.97, 8.46, 44.54], [2.33, 8.46, 42.76], [1.01, 9.82, 42.73], [1.01, 7.08, 42.73], [4.97, 8.46, 40.72], [2.33, 8.45, 40.74], [3.64, 7.08, 38.77], [3.64, 9.83, 38.77], [2.33, 8.46, 38.74], [4.96, 8.46, 36.91], [2.33, 8.45, 36.75], [4.96, 8.45, 34.41], [2.33, 8.46, 34.25], [4.96, 8.46, 32.42], [1.01, 7.08, 32.4], [1.01, 9.83, 32.4], [2.33, 8.45, 30.44], [4.96, 8.44, 30.45], [3.86, 10.04, 28.47], [3.45, 7.27, 28.44], [4.97, 8.47, 28.38], [2.32, 8.45, 26.55], [4.98, 8.53, 26.51]], "largest_force_eV_per_A": 0.079}, "notes_on_the_results": {"warnings": ["In the slab of Sr₃Ti₂O₇, the elements' potentials have shifted from the bulk's by amounts that differ by 0.27 eV, and their mean places its edges."]}, "run_times": ["structure search with the learned potential PET-MAD and D3 (160 atoms): 591 s on 16 vCPUs (AMD EPYC).", "r²SCAN+rVV10 potentials and edges of a bulk crystal in our DFT code, 2 runs (8 to 12 atoms): 9 s each on 16 vCPUs (AMD EPYC).", "HSE06 band edges of a bulk crystal in our DFT code, 2 runs (8 to 12 atoms): 14 to 15 s each on 16 vCPUs (AMD EPYC).", "r²SCAN+rVV10 relaxation of a slab in our DFT code, 5 runs (64 to 160 atoms): 96 to 2,000 s each on 16 vCPUs (AMD EPYC, Intel Xeon).", "r²SCAN+rVV10 single point of a slab in our DFT code, 5 runs (64 to 160 atoms): 29 to 992 s each on 16 vCPUs (AMD EPYC, Intel Xeon)."]}